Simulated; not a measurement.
{"reaction": "[Y(CF3)3]2 → 2 Y(CF3)3", "what": "Splitting the dimer of tris(trifluoromethyl)yttrium, in the gas", "ligands": {"CF3": "trifluoromethyl"}, "about": "Each species is calculated as one uncharged molecule in vacuum, in its lowest form found, whatever its form in a real solid, liquid or vapour. Molecules are chosen to fill series, and some have never been made.", "series": ["Splitting the dimer of M(CF3)3, in the gas", "Splitting the dimer of YZ3, in the gas"], "method": {"program": "The DFT code, in Gaussian basis sets, with all electrons and scalar relativity (X2C).", "structures": "Shapes, conformers and spins were searched with the learned potential OrbMol-v2. The lowest few of each spin were then relaxed in PBE0-D3(BJ), which also gave the harmonic vibrations. That used x2c-TZVPPall on C and H, and the energies' basis on other atoms."}, "no_result": "No intact minimum of [Y(CF3)3]2 was found: in PBE0-D3(BJ) it rearranged as it relaxed, with 2 C–F bonds broken. No intact minimum of Y(CF3)3 was found: in PBE0-D3(BJ) it rearranged as it relaxed, with 1 C–F bond broken.", "run_times": ["search over shapes, conformers and spins, with the learned potential OrbMol-v2, 2 runs (13 to 26 atoms): 31 to 303 s each on 4 vCPUs (AMD EPYC, Intel Xeon).", "PBE0-D3(BJ) relaxations and vibrations, in the DFT code (26 atoms): 762 s on 16 vCPUs (AMD EPYC).", "PBE0-D3(BJ) relaxations and vibrations, in the DFT code (13 atoms): 228 s on 8 vCPUs (AMD EPYC)."]}